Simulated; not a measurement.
{"material": "C2/m Pt₃Si(10-1) on Fm-3m CsH(110)", "family": "metals on semiconductors and insulators", "design": {"substrate": "CsH", "film": "Pt3Si", "fit": 1}, "method": "One abrupt interface between two stoichiometric slabs in vacuum, at 0 K, with the film strained to the substrate. Indices are on the axes of each space group's standard setting. Each crystal was relaxed beforehand in r²SCAN+rVV10 in VASP. The learned potential PET-MAD ranked its faces and endings, and with D3 chose the arrangement, and but for magnetic metals and some other magnets set the film's thinning and inner displacements and each slab's far face, which DFT holds as they are. r²SCAN+rVV10 in our DFT code (PAW, 480 eV, dipole correction) relaxed up to 6 Å on each side of the interface, and the same atoms of each slab alone, for up to three pairs of endings. The values are those of the pair with the highest work of separation less the cost of its two cuts, which is the potential's less what the bare slabs gain in DFT. Band edges are those of the unstrained bulk crystals in HSE06, plus any spin–orbit shift from r²SCAN in VASP, lined up by the atoms' potentials in each slab's middle, and followed to the interface along any field there.", "check_against_measurements": {"summary": "The barriers were compared with published measurements on 249 pairs, whatever face was measured and with a pair's two barriers related by its measured gap, and were 0.45 eV off for electrons and 0.53 for holes (root mean square), with the largest misses on wide gaps. Their differences between two substrates under one metal beat predicting none, though for electrons only narrowly without the gaps of over 5 eV, but those between two metals on one substrate didn't: they were 0.44 eV off against 0.38, though 70% of those measured at 0.2 eV or more had the right sign. The works were compared with those of 62 pairs, mostly from liquid drops on ceramics or glass and then raised by 28% (the median by which the solid metals' calculated surface energies exceed their liquids' measured surface tensions), and were 0.76 J/m² too high on average, most of all on nitrides, SiC and diamond, and their differences were worse than predicting none (1.04 against 0.54 J/m²). The dipole is unchecked. Where two metals' barriers were calculated to differ by 0.65 eV or more, the measured difference was typically a third of that, so a ranking of metals is the calculation's, and may not hold in real contacts. The 25 electron barriers that were calculated at 0.6 eV or less, with 1.5 eV or more for holes, were 0.5 eV too low on average. About a fifth of the library was added after this comparison: most of its magnets, ordered alloys and semimetals, every crystal of over 24 atoms, and those with Pr, Nd or a noble gas. Eleven electron barriers with those metals, seven of them Cr's, were then 0.77 eV off, or 0.43 without Cr on BN, which was 2.2 eV too low. Three more were stopped unfinished.", "properties": {"electron barrier": {"bar": "missed, with an error in a change of substrate of 0.63 eV, against a bar of 0.40 and 1.31 for predicting no change", "least_change_taken_as_resolved": "0.65 eV"}, "hole barrier": {"bar": "missed, with an error in a change of substrate of 0.80 eV, against a bar of 0.40 and 1.71 for predicting no change", "least_change_taken_as_resolved": "0.8 eV"}}, "failed": {"a barrier's change between two metals on one substrate": "an error of 0.44 eV, against a bar of 0.40 and 0.38 for predicting no change", "work of separation": "an error in a change of 1.04 J/m², against a bar of 0.45 and 0.54 for predicting no change"}}, "known_limit": "Against measurements of liquid metals on crystals with a gap, this method's works of separation did worse than predicting no change. They are those of ideal, clean faces, and can be many times the measured ones, above all on diamond, SiC and nitrides. Our DFT code often warns that a k-mesh, which is shifted off Γ, lacks the crystal's symmetry. For 107 bulk crystals with that warning, the HSE06 gaps were within 0.1 eV of VASP's. Its effect on the slabs is untested.", "warnings": ["Nothing tests how far the two crystals would react in time, or whether this interface could be grown. Other faces, endings or oxygen contents can give very different values."], "caution": "Some of these results are doubtful; see the notes after them.", "substrate": {"formula": "CsH", "space_group": "Fm-3m", "lattice_lengths_A": [6.315, 6.315, 6.315], "face": "(110)", "cells_in_the_ending": 1, "outer_planes_before_relaxing": "CsH, CsH at 2.2 Å", "on_the_relaxed_bare_face": "each element's outermost atom lies at a depth of 0.0 Å for Cs and 0.2 Å for H", "hse06_gap_eV": 3.22, "r2scan_rvv10_gap_without_spin_orbit_coupling_eV": 2.56, "spin_orbit_coupling_included": true, "bare_ionisation_energy_eV": 3.54, "bare_electron_affinity_eV": 0.32}, "film": {"formula": "Pt3Si", "space_group": "C2/m", "lattice_lengths_A": [7.682, 7.844, 5.382], "face": "(10-1)", "cells_in_the_ending": 1, "outer_planes_before_relaxing": "Si, Pt at 0.3 Å, Pt₄ at 1.1 Å, Pt at 1.9 Å", "on_the_relaxed_bare_face": "each element's outermost atom lies at a depth of 0.0 Å for Si and 0.4 Å for Pt", "note": "The lattice lengths are the unstrained crystal's, and the bare levels the strained film's.", "bare_work_function_eV": 5.14}, "fit": "2 cells of Pt₃Si(10-1) on 3 of CsH(110), with [010] along [1-1-2], in 84.6 Å² and 134 atoms; the film is strained by −1.4% and −2.6% in the plane and +2.1% along its normal", "values": {"electron_barrier_eV": 0.97, "hole_barrier_eV": 2.25, "work_of_separation_J_per_m2": 1.44, "shortest_distance_across_A": 1.54, "interface_dipole_eV": 3.86}, "standard_errors": {}, "definitions": {"electron_barrier_eV": "The substrate's conduction edge less the Fermi level.", "hole_barrier_eV": "The Fermi level less the substrate's valence edge.", "work_of_separation_J_per_m2": "The energy to part the interface into two relaxed slabs, with the film still strained.", "shortest_distance_across_A": "The shortest distance between an atom of the substrate and one of the film.", "interface_dipole_eV": "How far joining raises the film's levels against the substrate's, from where a common vacuum level puts them."}, "search": ["the learned potential PET-MAD, with D3's dispersion, relaxed 32 placings, and has a work of separation of 1.59 J/m² for this one", "CsH ends, before relaxing and in one cell of its face, in CsH, CsH at 2.2 Å", "Pt₃Si ends, before relaxing and in one cell of its face, in Si, Pt at 0.3 Å, Pt₄ at 1.1 Å, Pt at 1.9 Å"], "other_endings": [], "bonding": "shortest distance across 1.54 Å (Si–H, the film's atom first); contacts within 1.17 times their covalent radii and 0.7 Å of both atoms' shortest: Si–H 2.4 per nm² at 1.54 Å, Pt–H 1.2 per nm² at 1.72 Å, Pt–Cs 15.4 per nm² at 3.40–3.96 Å", "structure": {"cell_A": [[4.465, 6.315, 0.0], [-8.93, 6.315, 0.0], [0.0, 0.0, 46.08]], "symbols": "Cs H Cs H Cs H Cs H Cs H Cs H Cs H Cs H Cs H Cs H Cs H Cs H Cs H Cs H Cs H Cs H Cs H Cs H Cs H Cs H Cs H Cs H Cs H Cs H Cs H Cs H Cs H Si Pt Pt Pt Pt Pt Pt Si Si Pt Pt Pt Pt Pt Pt Si Si Pt Pt Pt Pt Pt Pt Si Si Pt Pt Pt Pt Pt Pt Si Si Pt Pt Pt Pt Pt Pt Si Si Pt Pt Pt Pt Pt Pt Si Si Pt Pt Pt Pt Pt Pt Si Si Pt Pt Pt Pt Pt Pt Si Si Pt Pt Pt Pt Pt Pt Si Si Pt Pt Pt Pt Pt Pt Si", "substrate_atoms": 54, "positions_from_the_learned_potential_A": [[-4.47, 6.31, 6.67], [-4.47, 9.47, 6.86], [-2.22, 9.48, 8.9], [-2.24, 6.32, 8.77], [-4.47, 6.31, 11.14], [-4.47, 9.47, 11.14], [-2.23, 9.47, 13.37], [-2.23, 6.31, 13.37], [-4.47, 6.31, 15.61], [-4.47, 9.47, 15.61], [-2.23, 9.47, 17.84], [-2.23, 6.31, 17.84], [-4.38, 6.29, 20.03], [-4.39, 9.49, 20.16], [-2.14, 9.56, 22.22], [-2.25, 6.35, 22.34], [-4.44, 7.35, 24.58], [2.14, 3.13, 24.92], [4.46, 6.31, 6.67], [-0.0, 3.15, 6.86], [-6.69, 9.48, 8.9], [-6.7, 6.32, 8.77], [-0.0, 0.0, 11.14], [-0.0, 3.16, 11.14], [2.23, 3.16, 13.37], [-6.7, 6.31, 13.37], [-0.0, 0.0, 15.61], [0.0, 3.16, 15.61], [2.23, 3.16, 17.84], [-6.7, 6.31, 17.84], [-0.04, 0.06, 20.04], [-0.22, 3.17, 20.37], [-6.69, 9.42, 22.05], [-6.61, 6.35, 22.07], [-4.39, 12.4, 24.27], [2.25, 7.69, 24.82], [-0.0, 6.31, 6.67], [-0.0, 9.47, 6.86], [-2.22, 3.16, 8.9], [2.23, 6.32, 8.77], [-0.0, 6.31, 11.14], [-0.0, 9.47, 11.14], [-2.23, 3.16, 13.37], [2.23, 6.31, 13.37], [-0.0, 6.31, 15.61], [-4.47, 3.16, 15.61], [-2.23, 3.16, 17.84], [2.23, 6.31, 17.84], [-0.06, 6.3, 20.09], [-0.0, 9.46, 20.19], [-2.58, 3.13, 22.65], [2.18, 6.25, 22.13], [0.1, 5.27, 24.57], [-1.95, 10.82, 24.79], [-4.43, 12.54, 39.41], [0.09, 4.61, 38.99], [-2.32, 3.37, 38.37], [0.46, 7.3, 38.37], [2.52, 5.5, 38.43], [0.06, 2.02, 38.42], [-6.39, 9.19, 37.56], [2.54, 7.61, 37.27], [-0.06, 4.71, 36.78], [-4.46, 12.56, 36.45], [2.06, 4.94, 35.66], [0.43, 2.64, 35.65], [-2.01, 3.96, 35.59], [0.0, 6.8, 35.59], [2.52, 7.62, 34.89], [-6.45, 9.23, 34.43], [-4.47, 12.57, 34.11], [-0.02, 4.68, 33.71], [-2.42, 3.39, 32.9], [0.42, 7.36, 32.9], [2.47, 5.53, 32.9], [-0.01, 2.07, 32.9], [-6.46, 9.23, 32.09], [2.49, 7.65, 31.68], [-0.02, 4.67, 31.38], [4.42, 6.28, 30.87], [2.03, 4.95, 30.15], [0.41, 2.65, 30.13], [-2.01, 3.93, 30.22], [0.03, 6.8, 30.24], [2.47, 7.67, 29.34], [-6.46, 9.24, 28.91], [4.41, 6.3, 28.49], [-0.07, 4.71, 28.24], [-6.92, 6.61, 27.36], [-4.14, 10.54, 27.34], [2.41, 5.61, 27.36], [-0.09, 2.08, 27.3], [-6.57, 9.32, 26.59], [2.33, 7.74, 26.33], [0.04, 9.38, 39.41], [-4.38, 7.77, 38.99], [-6.79, 6.52, 38.37], [-4.01, 10.45, 38.37], [-1.94, 8.66, 38.43], [-4.4, 5.17, 38.42], [-1.92, 6.03, 37.56], [-1.92, 10.77, 37.27], [-4.52, 7.87, 36.78], [0.01, 9.4, 36.45], [-2.41, 8.1, 35.66], [-4.03, 5.8, 35.65], [-6.47, 7.12, 35.59], [-4.46, 9.96, 35.59], [-1.94, 10.78, 34.89], [-1.98, 6.08, 34.43], [-0.01, 9.41, 34.11], [-4.48, 7.84, 33.71], [-6.89, 6.55, 32.9], [-4.05, 10.52, 32.9], [-1.99, 8.69, 32.9], [-4.48, 5.22, 32.9], [-1.99, 6.08, 32.09], [-1.99, 10.82, 31.69], [-4.5, 7.85, 31.38], [-0.07, 9.46, 30.9], [-2.44, 8.12, 30.17], [-4.07, 5.82, 30.16], [-6.46, 7.15, 30.19], [-4.49, 9.94, 30.19], [-2.05, 10.85, 29.36], [-1.91, 6.03, 29.11], [-0.09, 9.47, 28.54], [-4.58, 7.9, 28.23], [-2.47, 3.49, 27.37], [0.3, 7.39, 27.45], [-2.08, 8.76, 27.39], [-4.56, 5.26, 27.41], [-2.14, 6.18, 26.89], [-2.0, 10.8, 26.31]], "relaxed_positions_A": [[-4.47, 6.31, 6.67], [-4.47, 9.47, 6.86], [-2.22, 9.48, 8.9], [-2.24, 6.32, 8.77], [-4.47, 6.31, 11.14], [-4.47, 9.47, 11.14], [-2.23, 9.47, 13.37], [-2.23, 6.31, 13.37], [-4.47, 6.31, 15.61], [-4.47, 9.47, 15.61], [-2.23, 9.47, 17.84], [-2.23, 6.31, 17.84], [-4.38, 6.26, 20.06], [-4.37, 9.46, 20.17], [-2.1, 9.43, 22.39], [-2.22, 6.29, 22.3], [-4.51, 7.24, 24.54], [2.26, 3.08, 24.87], [4.46, 6.31, 6.67], [-0.0, 3.15, 6.86], [-6.69, 9.48, 8.9], [-6.7, 6.32, 8.77], [0.0, 0.0, 11.14], [0.0, 3.16, 11.14], [2.23, 3.16, 13.37], [-6.7, 6.31, 13.37], [0.0, 0.0, 15.61], [0.0, 3.16, 15.61], [2.23, 3.16, 17.84], [-6.7, 6.31, 17.84], [-0.02, 0.01, 20.03], [-0.17, 3.15, 20.24], [-6.71, 9.4, 22.02], [-6.63, 6.29, 22.06], [-4.38, 12.48, 24.24], [2.22, 7.69, 24.79], [-0.0, 6.31, 6.67], [-0.0, 9.47, 6.86], [-2.22, 3.16, 8.9], [2.23, 6.32, 8.77], [0.0, 6.31, 11.14], [0.0, 9.47, 11.14], [-2.23, 3.16, 13.37], [2.23, 6.31, 13.37], [0.0, 6.31, 15.61], [-4.47, 3.16, 15.61], [-2.23, 3.16, 17.84], [2.23, 6.31, 17.84], [-0.05, 6.3, 20.09], [-0.01, 9.45, 20.2], [-2.52, 3.14, 22.61], [2.2, 6.23, 22.12], [0.18, 5.24, 24.55], [-1.96, 10.97, 24.74], [-4.4, 12.53, 39.4], [0.11, 4.6, 38.98], [-2.3, 3.36, 38.37], [0.48, 7.28, 38.37], [2.55, 5.49, 38.42], [0.08, 2.0, 38.41], [-6.36, 9.18, 37.55], [2.57, 7.6, 37.26], [-0.04, 4.7, 36.78], [-4.43, 12.55, 36.44], [2.08, 4.93, 35.65], [0.45, 2.63, 35.65], [-1.98, 3.95, 35.58], [0.03, 6.79, 35.58], [2.55, 7.61, 34.89], [-6.42, 9.22, 34.42], [-4.45, 12.56, 34.11], [0.01, 4.67, 33.71], [-2.4, 3.38, 32.9], [0.44, 7.35, 32.89], [2.49, 5.52, 32.9], [0.01, 2.05, 32.9], [-6.43, 9.22, 32.09], [2.51, 7.64, 31.68], [-0.01, 4.66, 31.37], [4.43, 6.28, 30.87], [2.03, 4.96, 30.14], [0.41, 2.65, 30.11], [-2.01, 3.93, 30.21], [0.02, 6.81, 30.22], [2.45, 7.67, 29.33], [-6.47, 9.25, 28.89], [4.38, 6.32, 28.49], [-0.1, 4.74, 28.22], [-6.94, 6.63, 27.35], [-4.15, 10.57, 27.32], [2.38, 5.64, 27.34], [-0.12, 2.11, 27.29], [-6.57, 9.32, 26.58], [2.31, 7.77, 26.32], [0.06, 9.37, 39.4], [-4.36, 7.76, 38.98], [-6.76, 6.51, 38.37], [-3.99, 10.44, 38.37], [-1.92, 8.65, 38.42], [-4.38, 5.16, 38.41], [-1.9, 6.02, 37.55], [-1.9, 10.75, 37.26], [-4.5, 7.86, 36.78], [0.03, 9.39, 36.44], [-2.38, 8.09, 35.65], [-4.01, 5.79, 35.65], [-6.45, 7.11, 35.58], [-4.44, 9.95, 35.58], [-1.92, 10.77, 34.89], [-1.96, 6.07, 34.42], [0.01, 9.4, 34.11], [-4.46, 7.83, 33.71], [-6.87, 6.54, 32.9], [-4.02, 10.51, 32.89], [-1.97, 8.68, 32.9], [-4.46, 5.21, 32.9], [-1.97, 6.06, 32.09], [-1.97, 10.81, 31.69], [-4.48, 7.86, 31.36], [-0.06, 9.45, 30.91], [-2.44, 8.14, 30.12], [-4.08, 5.82, 30.15], [-6.46, 7.17, 30.16], [-4.5, 9.95, 30.15], [-2.06, 10.86, 29.35], [-1.94, 6.04, 29.13], [-0.15, 9.5, 28.54], [-4.58, 7.92, 28.2], [-2.51, 3.5, 27.39], [0.27, 7.43, 27.44], [-2.1, 8.77, 27.29], [-4.56, 5.28, 27.37], [-2.1, 6.16, 26.89], [-2.03, 10.86, 26.28]], "largest_force_eV_per_A": 0.045}, "notes_on_the_results": {"warnings": ["The joined cell has rearranged, moving an atom of H in CsH by 2.9 Å, and another search could end elsewhere."]}, "run_times": ["structure search with the learned potential PET-MAD and D3 (134 atoms): 328 s on 16 vCPUs (AMD EPYC).", "r²SCAN+rVV10 potentials and edges of a bulk crystal in our DFT code (2 atoms): 3 s on 16 vCPUs (AMD EPYC).", "HSE06 band edges of a bulk crystal in our DFT code (2 atoms): 4 s on 16 vCPUs (AMD EPYC).", "r²SCAN+rVV10 relaxation of a slab in our DFT code, 3 runs (54 to 134 atoms): 18 to 292 s each on 16 vCPUs (AMD EPYC, Intel Xeon).", "r²SCAN+rVV10 single point of a slab in our DFT code, 3 runs (54 to 134 atoms): 24 to 300 s each on 16 vCPUs (AMD EPYC, Intel Xeon)."]}